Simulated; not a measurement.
{"property": "ideal biaxial strength", "host": "TiSi2", "host_structure": "C54", "load": "biaxial tension in (0 0 1)", "series": ["Ideal strengths of C54 TiSi2", "The ideal strength of C54 crystals in biaxial tension in (0 0 1)"], "definition": "The crystal is stretched equally along x and y, in (0 0 1), as in a strained film. It is free along the normal, and its atoms relax. The stress is the mean of xx and yy. The x axis is along [1 0 0]. The ideal strength is the first peak of the true stress against the engineering strain, along a path that keeps the cell's periodicity and the symmetry that the load leaves. It is an upper bound for a crystal with no defects, and real ones usually fail far below it.", "method": "r²SCAN, PBEsol and RPBE each relaxed the crystal and followed its own path, in VASP 6.6.1 (a patched build), in a cell of 6 atoms with 1,000 k-points and Methfessel–Paxton smearing of 0.2 eV. All values are from plane waves to 600 eV and the PAW datasets Ti_sv_GW and Si. Stresses were corrected for the basis's Pulay stress. An optimiser of ours relaxed whatever the load's symmetry leaves free, until what was left should change the stress by about 1% or 0.02 GPa, though a point, even the peak, can be some 6% high where the crystal is about to give way. The highest point was then nudged, within that symmetry, and relaxed again more tightly. A fall of under 2% or 0.12 GPa isn't counted as a peak. The peak is the highest calculated point, so its strain can be off by half a step, and its stress can be about 2% low. The runs had no spin, and at the highest stress a start from parallel moments found no lower state. r²SCAN's path was tested near its highest stress, and further back if it was unstable there. The test took the phonons by finite displacements (Phonopy), at the 6 wavevectors of a supercell of 36 atoms with 64 k-points, and long waves in every direction from the elastic constants under that stress. It misses instabilities at other wavevectors, and any that has healed by that strain. Wavevectors are in the conventional cell's reciprocal vectors. There is no spin–orbit coupling, zero-point motion or temperature.", "known_errors": "Values of this sort haven't been checked against measurements. In a sample of cases, a finer k-mesh with less smearing moved most peaks by under 1%, but several metals' by up to 7%. Where a curve pauses, the mesh can also decide whether that pause counts as the first peak, and so change the value severalfold. Single points in a second code, our DFT code, on the same structures gave most peak stresses within 2%, and all over 1 GPa within 6%. A metal's first slope is less certain than its peak. ", "peak_stress_GPa": {"r2SCAN": 20.7, "PBEsol": 22.5, "RPBE": 19.2}, "agreement": "The methods span 3.3 GPa, or 16% of their mean size.", "strain_at_the_peak_percent": {"r2SCAN": 18.0, "PBEsol": 18.0, "RPBE": 18.0}, "how_the_path_ends": {"r2SCAN, PBEsol and RPBE": "The stress passes through a smooth peak."}, "earlier_instability": "In r²SCAN no tested phonon or long wave is clearly unstable at a strain of 14.0%, where the stress is 98% of its highest.", "peak_stress_over_modulus_under_this_load_r2SCAN": 0.06, "unstrained_crystal": {"space_group": "Fddd (70)", "conventional_cell_to_which_the_indices_refer": {"r2SCAN": {"a_ang": 8.234, "b_ang": 4.782, "c_ang": 8.514}, "PBEsol": {"a_ang": 8.185, "b_ang": 4.764, "c_ang": 8.499}, "RPBE": {"a_ang": 8.318, "b_ang": 4.834, "c_ang": 8.601}}, "modulus_under_this_load_from_the_elastic_constants_r2SCAN_GPa": 346, "the_same_from_a_parabola_through_the_path's_first_three_points_r2SCAN_GPa": 345, "structure_r2SCAN": {"cell_ang": [[4.117, 0.0, -4.257], [0.0, 2.391, -4.257], [4.117, 2.391, 0.0]], "atoms_ang": ["Ti 0.000 0.000 0.000", "Ti 6.176 3.586 -6.386", "Si 2.778 2.391 -4.257", "Si 5.456 2.391 -4.257", "Si 3.397 1.195 -2.129", "Si 0.720 1.195 -2.129"]}}, "path_r2SCAN": {"columns": ["strain_percent", "stress_GPa", "energy_meV_per_atom", "volume_change_percent", "strain_along_z_percent", "the_Si–Si_bond_that_stretches_most_ang"], "rows": ["0.0 | 0.01 | 0.0 | 0.0 | 0.0 | 2.678", "0.8 | 2.66 | 1.9 | 1.4 | -0.2 | 2.7", "2.0 | 6.17 | 11.4 | 3.6 | -0.4 | 2.733", "4.0 | 10.8 | 42.2 | 7.1 | -0.9 | 2.797", "6.0 | 14.2 | 87.8 | 10.6 | -1.5 | 2.876", "8.0 | 16.5 | 144.5 | 14.2 | -2.1 | 2.967", "10.0 | 18.3 | 209.5 | 17.8 | -2.6 | 3.045", "12.0 | 19.5 | 281.0 | 21.5 | -3.1 | 3.125", "14.0 | 20.3 | 357.0 | 25.2 | -3.7 | 3.215", "16.0 | 20.7 | 436.2 | 28.9 | -4.2 | 3.304", "18.0 | 20.7 | 517.1 | 32.5 | -4.8 | 3.388", "20.0 | 20.6 | 598.8 | 36.0 | -5.5 | 3.472", "22.0 | 20.2 | 680.2 | 39.7 | -6.2 | 3.555"]}, "tests_of_stability_r2SCAN": {"columns": ["strain_percent", "lowest_phonon", "stiffness_of_the_softest_long_wave_GPa"], "rows": ["14.0 | 1.46 THz at q = (1, 0, 0) | 32.4"]}, "path_PBEsol_strain_percent_and_stress_GPa": "0.0 0.01; 0.8 2.75; 2.0 6.41; 4.0 11.3; 6.0 15.0; 8.0 17.6; 10.0 19.6; 12.0 21.0; 14.0 21.9; 16.0 22.4; 18.0 22.5; 20.0 22.4; 22.0 22.1", "path_RPBE_strain_percent_and_stress_GPa": "0.0 0.0; 0.8 2.42; 2.0 5.63; 4.0 9.91; 6.0 13.0; 8.0 15.2; 10.0 16.9; 12.0 18.0; 14.0 18.8; 16.0 19.1; 18.0 19.2; 20.0 19.0; 22.0 18.7", "at_the_highest_stress_r2SCAN": {"space_group": "Fddd (70)", "stresses_xx_yy_zz_yz_xz_xy_GPa_tension_positive": [19.8, 21.7, 0.02, 0.0, 0.0, 0.0], "bonds_in_the_cell_with_their_lengths_unstrained_and_here_ang": ["2 Si–Si: 2.68 to 3.39", "8 Ti–Si: 2.74 to 3.29", "4 Si–Si: 2.79 to 3.18", "4 Ti–Si: 2.78 to 3.16", "4 Si–Si: 2.52 to 2.65", "8 Ti–Si: 2.55 to 2.58"], "structure": {"cell_ang": [[4.858, 0.0, -4.051], [0.0, 2.821, -4.051], [4.858, 2.821, 0.0]], "atoms_ang": ["Ti 0.000 0.000 0.000", "Ti 7.287 4.232 -6.076", "Si 3.164 2.821 -4.051", "Si 6.552 2.821 -4.051", "Si 4.123 1.411 -2.025", "Si 0.735 1.411 -2.025"]}}, "run_times": ["r²SCAN relaxation of the crystal, in VASP (6 atoms): 535 s on 32 vCPUs (AMD EPYC).", "r²SCAN relaxations along the path, in VASP (6 atoms): 1,170 s on 32 vCPUs (AMD EPYC).", "r²SCAN single point at the peak, and a trial of moments, in VASP (6 atoms): 222 s on 32 vCPUs (AMD EPYC).", "r²SCAN phonons and stiffness of the unstrained crystal, in VASP (36 atoms): 5,038 s on 32 vCPUs (AMD EPYC).", "r²SCAN phonons and stiffness of the strained crystal, in VASP (36 atoms): 4,925 s on 32 vCPUs (AMD EPYC).", "PBEsol relaxation of the crystal, in VASP (6 atoms): 117 s on 32 vCPUs (AMD EPYC).", "PBEsol relaxations along the path, in VASP (6 atoms): 574 s on 32 vCPUs (AMD EPYC).", "RPBE relaxation of the crystal, in VASP (6 atoms): 116 s on 32 vCPUs (Intel Xeon).", "RPBE relaxations along the path, in VASP (6 atoms): 1,024 s on 32 vCPUs (AMD EPYC)."]}